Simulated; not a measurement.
{"material": "amorphous Si₁₈Ge₁₄Se₆₈", "family": "chalcogenide glasses", "design": {"Ge": 14, "As": 0, "Sb": 0, "Si": 18, "Ga": 0, "chalcogens": {"Se": 100}}, "nominal_atomic_percent": {"Si": 18, "Ge": 14, "Se": 68.0}, "method": "One small cell of this glass, which a learned potential quenched from the melt. r²SCAN-D3 in the DFT code relaxed the atoms without spin, in a cell whose volume the potential had set, and HSE06 was run on the result. A gap lies between a cell's highest filled and lowest empty levels at Γ. The gap without tail states leaves about four orbitals per hundred atoms out of each band. The formation energy is from the elements' crystals, with no correction. The quench is many orders of magnitude faster than any real melt's, and the glass has no hydrogen or pores, so a deposited film may be denser or lighter. This composition may crystallise or unmix when it is really melted. In tests r²SCAN-D3 lowered the potential's resting cells by 20 to 75 meV/atom, so the potential's structures are approximate.", "check_against_measurements": "None of these values has been checked against measurements.", "atoms_in_the_cell": {"Ge": 11, "Se": 53, "Si": 14}, "shows_crystalline_order": false, "formation_energy_ev_per_atom": -0.296, "r2scan_gap_ev": 1.408, "r2scan_gap_without_tail_states_ev": 1.86, "hse06_gap_ev": 1.909, "hse06_gap_without_tail_states_ev": 2.487, "relaxation": {"converged": true, "steps": 10, "energy_change_ev": -1.133, "largest_force_left_ev_per_angstrom": 0.046}, "structure_from_the_learned_potential": {"cubic_cell_side_angstrom": 13.813, "positions_angstrom": {"Ge": [[2.945, 5.143, 12.822], [9.076, 2.704, 1.284], [10.69, 11.608, 11.642], [11.575, 8.405, 4.269], [0.058, 6.141, 5.588], [9.725, 0.68, 6.571], [4.375, 0.511, 6.409], [2.456, 8.608, 6.565], [10.815, 4.741, 3.857], [6.677, 3.945, 13.379], [11.053, 11.439, 5.01]], "Se": [[11.15, 10.311, 2.931], [4.458, 1.796, 8.391], [0.579, 2.316, 0.114], [1.601, 4.378, 5.297], [5.09, 5.279, 0.88], [10.805, 10.458, 9.564], [0.558, 7.47, 7.46], [3.655, 9.072, 8.594], [12.844, 13.048, 4.82], [6.953, 1.859, 0.7], [9.815, 6.879, 3.71], [1.244, 1.354, 10.616], [4.133, 1.084, 13.047], [13.792, 1.89, 7.473], [7.539, 4.075, 7.887], [4.024, 5.278, 8.507], [5.855, 7.576, 6.123], [4.288, 8.661, 1.537], [3.749, 7.214, 5.117], [11.466, 9.526, 6.389], [10.38, 8.216, 10.225], [5.162, 11.219, 12.662], [5.758, 3.435, 11.189], [13.681, 7.484, 3.658], [12.607, 4.179, 2.42], [4.536, 12.059, 7.014], [0.834, 12.194, 8.049], [11.615, 6.39, 13.276], [9.098, 13.366, 11.764], [6.21, 1.504, 5.324], [1.348, 6.191, 0.601], [11.872, 4.715, 6.133], [8.961, 12.426, 5.348], [13.044, 2.124, 3.597], [8.92, 4.657, 13.733], [0.559, 4.934, 10.99], [7.167, 7.948, 12.922], [0.072, 8.541, 11.669], [7.596, 10.482, 1.7], [6.735, 7.068, 9.778], [11.494, 2.669, 11.358], [1.644, 12.467, 13.394], [7.945, 8.189, 1.318], [11.207, 13.248, 8.168], [10.698, 10.001, 13.374], [3.658, 7.327, 11.904], [9.098, 3.111, 3.676], [10.846, 1.123, 0.912], [4.457, 12.353, 2.108], [7.991, 0.49, 8.404], [1.831, 10.382, 5.053], [12.557, 12.986, 11.992], [2.39, 0.362, 5.163]], "Si": [[6.071, 4.908, 9.457], [10.944, 0.713, 12.474], [5.08, 7.358, 13.639], [2.357, 12.193, 6.329], [6.588, 2.017, 7.541], [5.049, 7.3, 8.251], [11.654, 8.35, 12.116], [3.867, 12.738, 13.763], [13.796, 6.475, 12.655], [13.104, 13.561, 7.014], [13.538, 3.13, 5.58], [1.883, 0.83, 12.748], [5.406, 10.585, 1.034], [13.758, 2.825, 11.789]]}}, "structure_relaxed_by_dft": {"cubic_cell_side_angstrom": 13.813, "positions_angstrom": {"Ge": [[2.901, 4.783, 12.754], [8.972, 2.903, 1.201], [10.703, 11.525, 11.813], [11.676, 8.738, 4.224], [13.755, 6.204, 5.543], [9.927, 0.78, 6.941], [4.567, 0.453, 6.386], [2.281, 8.622, 6.444], [10.745, 4.999, 3.734], [6.639, 4.049, 13.261], [11.106, 11.684, 5.043]], "Se": [[11.361, 10.654, 2.901], [4.622, 1.683, 8.429], [0.539, 2.059, 0.132], [1.406, 4.385, 5.242], [5.036, 5.264, 0.765], [11.125, 10.356, 9.75], [0.424, 7.455, 7.449], [3.507, 8.987, 8.437], [13.017, 13.177, 5.053], [6.825, 2.03, 0.706], [9.87, 7.189, 3.83], [1.177, 1.42, 10.599], [4.147, 1.041, 12.869], [13.797, 2.019, 7.489], [7.652, 4.084, 7.808], [4.068, 5.182, 8.266], [5.643, 7.58, 5.794], [4.067, 8.684, 1.238], [3.484, 7.127, 5.003], [11.556, 9.724, 6.357], [10.597, 8.085, 10.345], [5.437, 11.209, 12.583], [5.863, 3.546, 11.056], [13.642, 7.53, 3.605], [12.581, 4.181, 2.499], [4.67, 11.967, 6.952], [1.159, 12.404, 8.22], [11.678, 6.478, 13.719], [9.079, 13.285, 11.856], [6.37, 1.539, 5.344], [1.462, 5.819, 0.767], [11.748, 4.807, 6.055], [9.121, 12.776, 5.329], [12.549, 2.082, 3.681], [8.874, 4.769, 13.499], [0.347, 4.908, 11.194], [7.024, 7.851, 12.739], [0.158, 8.48, 12.042], [7.564, 10.15, 1.781], [6.763, 7.203, 9.346], [11.392, 2.598, 11.48], [1.828, 12.327, 13.197], [7.836, 7.878, 1.143], [11.396, 13.203, 8.498], [10.488, 9.853, 13.458], [3.582, 6.957, 11.661], [8.838, 3.619, 3.515], [10.599, 1.18, 1.067], [4.588, 12.288, 1.987], [8.057, 0.435, 8.545], [1.728, 10.466, 5.049], [12.486, 12.915, 12.573], [2.572, 0.304, 5.105]], "Si": [[6.136, 4.993, 9.245], [10.86, 0.677, 12.646], [4.905, 7.29, 13.423], [2.478, 12.182, 6.344], [6.751, 1.969, 7.602], [4.944, 7.252, 7.949], [11.697, 8.297, 12.321], [4.046, 12.69, 13.608], [0.024, 6.392, 12.989], [13.23, 13.58, 7.294], [13.366, 3.088, 5.566], [1.897, 0.724, 12.646], [5.471, 10.458, 0.949], [13.638, 2.751, 11.886]]}}, "run_times": ["a learned potential's quench at 0.5 K/ps in LAMMPS, 4 melts to a run, 4 runs (400 atoms): 4,492 to 4,730 s each on 4 vCPUs (AMD EPYC, Intel Xeon).", "a learned potential's quench of 6 small cells in LAMMPS (79 atoms): 195 s on 4 vCPUs (AMD EPYC).", "r²SCAN-D3 relaxation, 6 runs (78 to 81 atoms): 136 to 505 s each on 16 vCPUs (AMD EPYC, Intel Xeon).", "r²SCAN-D3 single point, 6 runs (78 to 81 atoms): 13 to 20 s each on 16 vCPUs (Intel Xeon).", "HSE06 single point, 6 runs (78 to 81 atoms): 40 to 108 s each on 16 vCPUs (Intel Xeon)."]}